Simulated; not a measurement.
{"material": "amorphous Ge₂₀Si₁₄Te₃₈.₃S₂₇.₇", "family": "chalcogenide glasses", "design": {"Ge": 20, "As": 0, "Sb": 0, "Si": 14, "Ga": 0, "chalcogens": {"Te": 58, "S": 42}}, "nominal_atomic_percent": {"Ge": 20, "Si": 14, "Te": 38.28, "S": 27.72}, "method": "One small cell of this glass, which a learned potential quenched from the melt. r²SCAN-D3 in the DFT code relaxed the atoms without spin, in a cell whose volume the potential had set, and HSE06 was run on the result. A gap lies between a cell's highest filled and lowest empty levels at Γ. The gap without tail states leaves about four orbitals per hundred atoms out of each band. The formation energy is from the elements' crystals, with no correction. The quench is many orders of magnitude faster than any real melt's, and the glass has no hydrogen or pores, so a deposited film may be denser or lighter. This composition may crystallise or unmix when it is really melted. In tests r²SCAN-D3 lowered the potential's resting cells by 20 to 75 meV/atom, so the potential's structures are approximate.", "check_against_measurements": "None of these values has been checked against measurements.", "atoms_in_the_cell": {"Ge": 16, "S": 22, "Si": 11, "Te": 31}, "shows_crystalline_order": false, "formation_energy_ev_per_atom": -0.166, "r2scan_gap_ev": 0.685, "r2scan_gap_without_tail_states_ev": 1.27, "hse06_gap_ev": 1.117, "hse06_gap_without_tail_states_ev": 1.696, "relaxation": {"converged": true, "steps": 24, "energy_change_ev": -2.609, "largest_force_left_ev_per_angstrom": 0.057}, "structure_from_the_learned_potential": {"cubic_cell_side_angstrom": 13.858, "positions_angstrom": {"Ge": [[2.219, 7.657, 8.378], [5.193, 13.288, 1.551], [8.733, 12.453, 5.338], [13.507, 4.544, 12.461], [1.976, 10.119, 4.857], [13.599, 7.726, 0.931], [8.669, 7.414, 10.569], [11.369, 4.374, 10.939], [3.837, 3.046, 1.589], [13.213, 10.103, 0.229], [3.762, 7.265, 12.025], [12.649, 11.649, 3.271], [10.289, 2.697, 12.433], [0.832, 6.531, 4.158], [10.643, 1.615, 7.468], [12.961, 7.79, 11.15]], "S": [[7.488, 7.757, 4.626], [7.711, 5.927, 1.359], [1.59, 7.454, 2.161], [9.79, 8.308, 8.69], [11.726, 0.016, 6.24], [8.793, 0.749, 8.43], [0.226, 10.089, 6.439], [4.482, 1.13, 5.647], [1.507, 3.62, 11.496], [9.748, 10.469, 4.773], [1.945, 2.32, 7.659], [4.941, 7.304, 2.188], [7.781, 9.462, 1.876], [4.518, 4.309, 6.26], [7.562, 11.248, 8.552], [12.937, 0.114, 2.912], [10.759, 11.659, 8.557], [6.029, 7.614, 12.637], [0.528, 6.715, 12.724], [5.668, 3.04, 2.939], [2.442, 9.767, 9.223], [3.168, 11.566, 6.321]], "Si": [[11.603, 0.939, 4.303], [9.013, 12.606, 7.749], [1.875, 0.813, 9.202], [5.804, 6.364, 0.463], [7.887, 9.777, 3.989], [1.669, 11.012, 7.675], [9.322, 10.259, 9.324], [7.026, 7.58, 2.556], [0.525, 1.908, 10.762], [4.041, 2.468, 7.255], [4.305, 2.997, 4.577]], "Te": [[10.566, 3.153, 1.107], [13.303, 10.353, 11.519], [12.558, 2.69, 9.114], [10.167, 3.853, 6.25], [4.081, 13.841, 10.057], [2.879, 7.605, 5.758], [11.426, 6.951, 2.196], [4.053, 6.239, 9.536], [10.71, 6.875, 12.342], [9.196, 0.576, 3.645], [13.289, 3.635, 1.063], [13.663, 6.753, 8.818], [1.101, 11.631, 1.476], [2.078, 3.536, 3.459], [3.09, 0.807, 0.569], [7.844, 13.069, 12.467], [13.587, 0.415, 12.609], [9.063, 10.032, 11.8], [12.327, 3.36, 4.622], [11.073, 11.167, 1.126], [7.845, 3.378, 11.826], [8.902, 4.557, 9.526], [5.332, 2.343, 9.39], [4.209, 4.647, 13.377], [12.416, 8.05, 4.489], [7.071, 1.117, 0.431], [5.095, 11.594, 13.309], [3.189, 9.933, 0.589], [6.345, 11.623, 4.721], [10.747, 0.139, 12.091], [0.261, 12.809, 8.739]]}}, "structure_relaxed_by_dft": {"cubic_cell_side_angstrom": 13.858, "positions_angstrom": {"Ge": [[2.312, 7.899, 8.191], [5.177, 12.735, 2.153], [8.669, 12.359, 5.461], [13.41, 4.359, 12.638], [1.161, 10.027, 4.701], [13.681, 7.637, 1.106], [8.3, 7.136, 10.166], [11.322, 4.414, 11.159], [4.061, 3.099, 1.642], [13.474, 10.049, 0.34], [3.709, 7.648, 11.814], [12.99, 11.87, 3.351], [10.222, 2.514, 12.307], [0.583, 6.175, 4.338], [10.547, 1.81, 7.655], [13.243, 7.804, 11.184]], "S": [[7.909, 7.562, 4.504], [7.825, 6.098, 1.061], [1.555, 7.01, 2.3], [9.2, 8.257, 8.314], [11.674, 0.336, 6.415], [8.854, 0.713, 8.62], [13.598, 10.015, 6.598], [4.815, 1.029, 5.672], [1.422, 3.552, 11.589], [9.95, 10.541, 4.914], [2.057, 2.288, 7.485], [5.186, 7.533, 2.229], [8.165, 9.522, 1.949], [4.655, 4.21, 6.277], [7.584, 11.413, 8.886], [12.962, 0.418, 3.238], [10.779, 11.41, 8.318], [5.942, 7.583, 12.462], [0.41, 6.577, 12.897], [5.882, 3.202, 2.993], [2.517, 10.034, 8.825], [2.45, 11.767, 5.728]], "Si": [[11.354, 1.058, 4.405], [9.064, 12.58, 7.856], [1.794, 0.853, 9.07], [5.811, 6.543, 0.441], [8.217, 9.663, 4.082], [1.338, 11.135, 7.376], [9.31, 10.142, 9.249], [7.319, 7.64, 2.459], [0.428, 1.927, 10.64], [4.198, 2.353, 7.263], [4.539, 2.866, 4.617]], "Te": [[10.491, 3.092, 0.986], [0.144, 10.21, 11.65], [12.518, 3.105, 9.103], [9.683, 3.87, 6.363], [3.923, 13.699, 9.864], [2.628, 7.691, 5.605], [11.438, 6.874, 2.11], [4.354, 6.824, 9.406], [10.655, 7.332, 11.761], [9.032, 0.357, 3.684], [13.244, 3.319, 1.168], [13.824, 6.849, 8.87], [1.144, 11.955, 1.335], [2.285, 3.09, 3.481], [3.967, 0.815, 0.354], [7.223, 12.978, 12.216], [13.359, 0.4, 12.429], [9.777, 10.061, 11.744], [11.658, 3.568, 4.458], [11.442, 11.357, 1.156], [7.754, 3.32, 11.856], [8.293, 4.546, 9.357], [5.375, 2.155, 9.451], [4.272, 4.75, 13.511], [12.3, 7.905, 4.49], [6.844, 0.976, 0.269], [5.354, 11.297, 13.788], [3.392, 10.549, 2.142], [6.39, 11.16, 4.964], [10.768, 0.025, 11.636], [0.173, 12.864, 8.783]]}}, "run_times": ["a learned potential's quench at 0.5 K/ps in LAMMPS, 4 melts to a run, 4 runs (400 atoms): 4,849 to 5,471 s each on 4 vCPUs (AMD EPYC).", "a learned potential's quench of 6 small cells in LAMMPS (79 atoms): 173 s on 4 vCPUs (AMD EPYC).", "r²SCAN-D3 relaxation, 6 runs (79 to 81 atoms): 61 to 202 s each on 16 vCPUs (AMD EPYC).", "r²SCAN-D3 single point, 6 runs (79 to 81 atoms): 8 to 12 s each on 16 vCPUs (AMD EPYC).", "HSE06 single point, 6 runs (79 to 81 atoms): 22 to 37 s each on 16 vCPUs (AMD EPYC)."]}